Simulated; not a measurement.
{"formula": "NaBa4P3O", "space_group": "I4/mcm", "property": "band gap", "method": {"name": "HSE06, without phonons or spin–orbit coupling, but for the values that name the coupling", "program": "dft", "known_error": "In our tests on 150 semiconductors to which it gave 1 to 4 eV, HSE06 missed the measured gap by 0.3 eV on average, and was up to about 1 eV too narrow in ionic ones."}, "notes": ["Coordinates of k are in the reciprocal axes of the conventional cell."], "values": {"band_gap_eV": 1.47, "gap_type": "indirect", "valence_top_at": "Γ", "conduction_bottom_at": "zone-boundary point k = (0.5, 0.5, 0)", "least_direct_gap_eV": 1.79, "least_direct_gap_at": "zone-boundary point k = (0.5, 0.5, 0)", "band_gap_with_spin_orbit_eV": 1.47}, "structure": {"cell": {"a": 7.976, "c": 15.835}, "sites": [["Na", "4c", 0, 0, 0], ["Ba", "16l", 0.1733, 0.6733, 0.149], ["P", "4a", 0, 0, 0.25], ["P", "8h", 0.3987, 0.8987, 0], ["O", "4b", 0, 0.5, 0.25]], "relaxed_in": "r²SCAN+rVV10", "starting_structure": "a guess, made by putting other elements into a known structure and scaling its cell"}, "ground_state": {"method": "r²SCAN+rVV10", "program": "dft", "energy_above_hull_meV_per_atom": 11, "band_gap_eV": 1.19, "magnetic_order": "none"}, "notes_on_the_results": {"notes": ["Spin–orbit coupling doesn't change the gap in r²SCAN on this structure, and so is taken not to change HSE06's."]}, "run_times": {"this_property": ["HSE06 single point with band energies (18 atoms, 32 k-points, bands at 5 k-points): 42 s on 16 vCPUs (Intel Xeon).", "r²SCAN single point, 2 runs (18 atoms): 6 s (16 k-points) and 11 s (75 k-points) on 4 vCPUs (Intel Xeon).", "r²SCAN single point with band energies, 2 runs (18 atoms, 16 k-points): 15 s (bands at 41 k-points) and 22 s (bands at 46 k-points) on 16 vCPUs (Intel Xeon).", "r²SCAN+SOC single point with band energies (18 atoms, 16 k-points, with a search for the band edges over many further k-points): 38 s on 16 vCPUs (Intel Xeon).", "Together these used 32 vCPU-minutes.", "Of these, the runs added for a study of the band edges with spin–orbit coupling (methods run: r²SCAN, r²SCAN+SOC) used 21 vCPU-minutes.", "A calculation may also rest on runs that weren't added for it."]}}